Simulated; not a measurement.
{"material": "Pm-3m LaAlO₃(100) on Fdd2 Ag₂O₃(010)", "family": "junctions of semiconductors and insulators", "design": {"substrate": "Ag2O3", "film": "LaAlO3 Pm-3m", "fit": 1}, "method": "One abrupt interface between two stoichiometric slabs in vacuum, at 0 K, with the film strained to the substrate. Indices are on the axes of each space group's standard setting. Each crystal was relaxed beforehand in r²SCAN+rVV10 in VASP. The learned potential PET-MAD ranked its faces and endings, and with D3 chose the arrangement, and but for magnetic metals and some other magnets set the film's thinning and inner displacements and each slab's far face, which DFT holds as they are. r²SCAN+rVV10 in our DFT code (PAW, 480 eV, dipole correction) relaxed up to 6 Å on each side of the interface, and the same atoms of each slab alone, for up to three pairs of endings. The values are those of the pair with the highest work of separation less the cost of its two cuts, which is the potential's less what the bare slabs gain in DFT. Band edges are those of the unstrained bulk crystals in HSE06, plus any spin–orbit shift from r²SCAN in VASP, lined up by the atoms' potentials in each slab's middle, and followed to the interface along any field there.", "check_against_measurements": {"summary": "The valence offsets were compared with published measurements on 103 pairs, whatever face was measured, and the conduction offsets on 40, many of them derived from measured gaps. They were 0.91 and 0.93 eV off (root mean square). Half of the valence offsets were within 0.38 eV, but 19 missed by over 1 eV, and the worst by 3.9 eV. Sorted afterwards, those with a face that is said to be made neutral by a partly filled plane, or with a warning of a field, did no better than predicting no change, and those with a gap of over 6 eV were about 1.2 eV off. The work and the dipole are unchecked. About a fifth of the library was added after this comparison: most of its magnets, ordered alloys and semimetals, every crystal of over 24 atoms, and those with Pr, Nd or a noble gas.", "properties": {"valence offset": {"bar": "missed, with a mean error in a change of 0.92 eV, against a bar of 0.35 and 1.76 for predicting no change", "least_change_taken_as_resolved": "0.95 eV"}, "conduction offset": {"bar": "missed, with a mean error in a change of 0.70 eV, against a bar of 0.35 and 1.42 for predicting no change", "least_change_taken_as_resolved": "0.95 eV"}}}, "known_limit": "Our DFT code often warns that a k-mesh, which is shifted off Γ, lacks the crystal's symmetry. For 107 bulk crystals with that warning, the HSE06 gaps were within 0.1 eV of VASP's. Its effect on the slabs is untested.", "warnings": ["Nothing tests how far the two crystals would react in time, or whether this interface could be grown. Other faces, endings or oxygen contents can give very different values."], "caution": "Some of these results are doubtful; see the notes after them.", "substrate": {"formula": "Ag2O3", "space_group": "Fdd2", "lattice_lengths_A": [10.478, 12.9, 3.621], "face": "(010)", "cells_in_the_ending": 1, "outer_planes_before_relaxing": "O, Ag at 0.5 Å, O at 1.1 Å, Ag at 1.7 Å", "on_the_relaxed_bare_face": "each element's outermost atom lies at a depth of 0.0 Å for O and 0.5 Å for Ag", "hse06_gap_eV": 1.7, "r2scan_rvv10_gap_without_spin_orbit_coupling_eV": 0.71, "spin_orbit_coupling_included": true, "bare_ionisation_energy_eV": 7.61, "bare_electron_affinity_eV": 5.91}, "film": {"formula": "LaAlO3", "space_group": "Pm-3m", "lattice_lengths_A": [3.775, 3.775, 3.775], "face": "(100)", "cells_in_the_ending": 4, "outer_planes_before_relaxing": "Al₄O₇, La₄O₄ at 1.9 Å", "on_the_relaxed_bare_face": "each element's outermost atom lies at a depth of 0.0 Å for O, 0.1 Å for Al and 1.9 Å for La", "note": "The lattice lengths are the unstrained crystal's, and the bare levels the strained film's.", "hse06_gap_eV": 4.87, "r2scan_rvv10_gap_without_spin_orbit_coupling_eV": 4.0, "spin_orbit_coupling_included": true, "bare_ionisation_energy_eV": 7.07, "bare_electron_affinity_eV": 2.2}, "fit": "4 cells of LaAlO₃(100) on 3 of Ag₂O₃(010), with [010] along [103], in 56.9 Å² and 205 atoms; the film is strained by +1.7% and −1.9% in the plane and +0.2% along its normal", "values": {"valence_offset_eV": 0.38, "conduction_offset_eV": 3.54, "work_of_separation_J_per_m2": 1.94, "shortest_distance_across_A": 1.85, "interface_dipole_eV": -0.16, "alignment": "staggered (type II), with the lower conduction edge in Ag₂O₃ and the higher valence edge in LaAlO₃"}, "standard_errors": {"work_of_separation_J_per_m2": 0.09, "valence_offset_eV": 0.1, "conduction_offset_eV": 0.1, "interface_dipole_eV": 0.33, "shortest_distance_across_A": 0.04}, "definitions": {"valence_offset_eV": "The film's valence edge less the substrate's.", "conduction_offset_eV": "The film's conduction edge less the substrate's.", "work_of_separation_J_per_m2": "The energy to part the interface into two relaxed slabs, with the film still strained.", "shortest_distance_across_A": "The shortest distance between an atom of the substrate and one of the film.", "interface_dipole_eV": "How far joining raises the film's levels against the substrate's, from where a common vacuum level puts them.", "standard_errors": "Rough allowances for tied endings, a field in a slab, charge in r²SCAN's bands or a semimetal's gap on the k-mesh. They aren't statistical, and leave out the method's own error."}, "search": ["the learned potential PET-MAD, with D3's dispersion, relaxed 64 placings of 3 pairs of endings, and has a work of separation of 2.32 J/m² for this one", "Ag₂O₃ ends, before relaxing and in one cell of its face, in O, Ag at 0.5 Å, O at 1.1 Å, Ag at 1.7 Å", "LaAlO₃(100) is made neutral by a partly filled outer plane, and ends, before relaxing and in 4 cells of its face, in Al₄O₇, La₄O₄ at 1.9 Å"], "other_endings": ["in the same DFT with LaAlO₃ ending in O, La₄O₄ at 1.9 Å, which ranks 0.16 J/m² behind: valence offset +0.57 eV, conduction offset +3.74 eV, dipole −0.82 eV and work of separation 1.76 J/m², with a bare ionisation energy of 6.21 eV for LaAlO₃ and O–Ag nearest across (its joined cell's furthest atom, of Ag, moved 1.37 Å; less sure, for a field in a slab, next to no gap in the joined cell and a rearranged joined cell)", "in the same DFT with LaAlO₃ ending in La₂O₂, Al₄O₈ at 1.9 Å, which ranks 0.75 J/m² behind: valence offset +0.59 eV, conduction offset +3.76 eV, dipole −2.06 eV and work of separation 1.36 J/m², with a bare ionisation energy of 4.96 eV for LaAlO₃ and O–Ag nearest across (its joined cell's furthest atom, of Ag, moved 1.55 Å; less sure, for a field in a slab, next to no gap in the joined cell, a rearranged joined cell and the start of a reaction or of mixing)", "another pair of endings ties with the first, in this ranking or in the potential's alone, so its values could have come first"], "bonding": "shortest distance across 1.85 Å (Al–O, the film's atom first); contacts within 1.17 times their covalent radii and 0.7 Å of both atoms' shortest: Al–O 7.0 per nm² at 1.85–1.96 Å, O–Ag 3.5 per nm² at 2.00 Å", "structure": {"cell_A": [[-5.431, -5.239, 0.0], [5.431, -5.239, 0.0], [0.0, 0.0, 56.0]], "symbols": "O Ag O Ag O O Ag O Ag O O Ag O Ag O O Ag O Ag O O Ag O Ag O O Ag O Ag O O Ag O Ag O O Ag O Ag O O Ag O Ag O O Ag O Ag O O Ag O Ag O O Ag O Ag O O Ag O Ag O O Ag O Ag O O Ag O Ag O O Ag O Ag O O Ag O Ag O O Ag O Ag O O Ag O Ag O O Ag O Ag O O Ag O Ag O O La O La O La O La O Al O O Al O O Al O O Al O O La O La O La O La O Al O O Al O O Al O O Al O O La O La O La O La O Al O O Al O O Al O O Al O O La O La O La O La O Al O O Al O O Al O O Al O O La O La O La O La O Al O O Al O Al O O Al O O", "substrate_atoms": 105, "positions_from_the_learned_potential_A": [[0.8, -2.61, 7.24], [-0.58, -1.3, 7.71], [-0.21, -5.21, 7.98], [0.99, -3.8, 8.8], [-1.24, -2.46, 9.38], [1.39, -5.06, 10.39], [3.62, -6.48, 10.88], [0.55, -2.62, 11.5], [-1.83, -4.02, 12.09], [3.21, -5.42, 12.55], [-1.32, -2.8, 13.64], [2.72, -6.62, 14.11], [1.47, -5.24, 14.71], [-0.9, -3.86, 15.31], [0.49, -2.44, 15.77], [-0.41, -5.06, 16.87], [0.0, -1.24, 17.33], [-1.25, -2.62, 17.93], [0.0, -4.0, 18.53], [5.02, -5.42, 19.0], [0.49, -2.8, 20.09], [-0.9, -1.38, 20.56], [-0.34, -5.24, 21.16], [0.91, -3.86, 21.76], [-1.32, -2.44, 22.22], [1.4, -5.06, 23.32], [3.62, -6.47, 23.81], [0.51, -2.6, 24.31], [-1.76, -4.01, 25.05], [3.21, -5.45, 25.51], [-1.21, -2.81, 26.64], [2.68, -6.78, 27.02], [1.5, -5.35, 27.57], [-0.4, -3.39, 28.44], [0.81, -1.85, 29.07], [-1.01, -7.85, 7.24], [-2.39, -6.54, 7.71], [3.41, -5.21, 7.98], [-0.82, -9.04, 8.8], [2.38, -2.46, 9.38], [5.01, -5.06, 10.39], [-3.62, -6.48, 10.88], [-1.26, -7.86, 11.5], [1.79, -4.02, 12.09], [-4.03, -5.42, 12.55], [2.3, -2.8, 13.64], [0.91, -1.38, 14.11], [5.09, -5.24, 14.71], [2.72, -3.86, 15.31], [-1.32, -7.68, 15.77], [3.21, -5.06, 16.87], [-1.81, -6.47, 17.33], [2.37, -2.62, 17.93], [3.63, -4.0, 18.53], [-2.22, -5.42, 19.0], [-1.32, -8.04, 20.09], [-2.71, -6.62, 20.56], [3.28, -5.24, 21.16], [-0.9, -9.09, 21.76], [2.3, -2.44, 22.22], [5.02, -5.06, 23.32], [-3.64, -6.46, 23.78], [-1.32, -7.83, 24.4], [1.73, -4.0, 25.0], [-4.0, -5.32, 25.43], [1.89, -2.81, 26.59], [-4.26, -6.2, 27.24], [4.35, -5.19, 28.5], [2.88, -3.95, 27.83], [-1.46, -7.68, 28.51], [2.61, -7.85, 7.24], [1.23, -6.54, 7.71], [-3.83, -5.21, 7.98], [-2.63, -3.8, 8.8], [0.57, -7.7, 9.38], [-2.23, -5.06, 10.39], [-0.0, -6.48, 10.88], [2.36, -7.86, 11.5], [-0.02, -9.26, 12.09], [-0.41, -5.42, 12.55], [0.49, -8.04, 13.64], [-0.9, -6.62, 14.11], [-2.15, -5.24, 14.71], [0.91, -9.09, 15.31], [2.3, -7.68, 15.77], [-4.03, -5.06, 16.87], [1.81, -6.47, 17.33], [0.56, -7.86, 17.93], [-3.62, -4.0, 18.53], [1.4, -5.42, 19.0], [2.3, -8.04, 20.09], [0.91, -6.62, 20.56], [-3.96, -5.24, 21.16], [-2.71, -3.86, 21.76], [0.49, -7.68, 22.22], [-2.22, -5.06, 23.32], [-0.03, -6.46, 23.78], [2.39, -7.86, 24.48], [-0.03, -9.23, 24.95], [-0.35, -5.38, 25.47], [0.35, -8.16, 26.55], [-0.8, -6.52, 27.11], [-1.42, -5.1, 28.42], [0.46, -9.09, 28.34], [2.05, -7.95, 28.55], [0.35, -1.31, 48.76], [-1.05, -7.88, 47.19], [2.01, -2.85, 47.31], [-3.82, -5.35, 47.47], [4.1, -5.03, 47.31], [1.73, -5.23, 47.19], [-1.05, -5.27, 47.46], [-0.92, -2.49, 47.48], [1.73, -7.85, 47.46], [1.72, -2.64, 45.45], [-2.35, -6.57, 45.44], [3.05, -3.94, 45.19], [4.39, -5.24, 45.45], [0.32, -9.17, 45.51], [0.35, -1.31, 45.68], [-1.05, -5.21, 45.53], [0.35, -3.94, 45.51], [0.34, -6.55, 45.5], [1.73, -7.9, 45.53], [3.05, -6.56, 45.45], [-2.38, -3.94, 45.39], [-0.98, -7.85, 43.56], [1.59, -2.56, 43.58], [-3.72, -5.23, 43.59], [4.52, -5.32, 43.58], [1.66, -5.26, 43.55], [-0.97, -5.26, 43.58], [-1.02, -2.63, 43.59], [1.65, -7.85, 43.58], [1.7, -2.63, 41.69], [-2.38, -6.56, 41.69], [3.06, -3.94, 41.69], [4.41, -5.25, 41.69], [0.34, -9.18, 41.69], [0.34, -1.32, 41.69], [-1.02, -5.25, 41.69], [0.34, -3.94, 41.69], [0.34, -6.56, 41.69], [1.7, -7.87, 41.69], [3.06, -6.56, 41.69], [-2.38, -3.94, 41.69], [-1.02, -7.87, 39.8], [1.7, -2.63, 39.8], [-3.73, -5.25, 39.8], [4.41, -5.25, 39.8], [1.7, -5.25, 39.8], [-1.02, -5.25, 39.8], [-1.02, -2.63, 39.8], [1.7, -7.87, 39.8], [1.7, -2.63, 37.91], [-2.38, -6.56, 37.91], [3.06, -3.94, 37.91], [4.41, -5.25, 37.91], [0.34, -9.18, 37.91], [0.34, -1.32, 37.91], [-1.02, -5.25, 37.91], [0.34, -3.94, 37.91], [0.34, -6.56, 37.91], [1.7, -7.87, 37.91], [3.06, -6.56, 37.91], [-2.38, -3.94, 37.91], [-1.02, -7.87, 36.01], [1.7, -2.63, 36.01], [-3.73, -5.25, 36.01], [4.41, -5.25, 36.01], [1.7, -5.25, 36.01], [-1.02, -5.25, 36.01], [-1.02, -2.63, 36.01], [1.7, -7.87, 36.01], [1.67, -2.63, 34.11], [-2.37, -6.58, 34.11], [3.04, -3.95, 34.05], [4.44, -5.25, 34.1], [0.33, -9.16, 34.23], [0.35, -1.31, 34.27], [-0.99, -5.26, 34.14], [0.34, -3.94, 34.24], [0.35, -6.55, 34.24], [1.68, -7.87, 34.15], [3.07, -6.56, 34.12], [-2.38, -3.95, 34.16], [-0.94, -7.83, 32.19], [1.36, -2.56, 32.19], [-3.66, -5.21, 32.26], [4.68, -5.3, 32.2], [1.62, -5.28, 32.2], [-0.87, -5.23, 32.3], [-1.08, -2.68, 32.25], [1.6, -7.89, 32.29], [1.81, -2.64, 30.39], [-2.44, -6.54, 30.69], [3.0, -3.92, 30.65], [4.24, -5.17, 30.36], [0.43, -9.4, 30.32], [-1.1, -5.35, 30.3], [0.27, -3.93, 30.25], [0.34, -6.61, 30.5], [1.84, -7.79, 30.38], [3.17, -6.56, 30.61], [-2.35, -3.94, 30.67]], "relaxed_positions_A": [[0.8, -2.61, 7.24], [-0.58, -1.3, 7.71], [-0.21, -5.21, 7.98], [0.99, -3.8, 8.8], [-1.24, -2.46, 9.38], [1.39, -5.06, 10.39], [3.62, -6.48, 10.88], [0.55, -2.62, 11.5], [-1.83, -4.02, 12.09], [3.21, -5.42, 12.55], [-1.32, -2.8, 13.64], [2.72, -6.62, 14.11], [1.47, -5.24, 14.71], [-0.9, -3.86, 15.31], [0.49, -2.44, 15.77], [-0.41, -5.06, 16.87], [0.0, -1.24, 17.33], [-1.25, -2.62, 17.93], [0.0, -4.0, 18.53], [5.02, -5.42, 19.0], [0.49, -2.8, 20.09], [-0.9, -1.38, 20.56], [-0.34, -5.24, 21.16], [0.91, -3.86, 21.76], [-1.32, -2.44, 22.22], [1.4, -5.06, 23.32], [3.63, -6.48, 23.81], [0.54, -2.61, 24.31], [-1.75, -4.0, 25.02], [3.2, -5.44, 25.5], [-1.22, -2.8, 26.61], [2.67, -6.77, 27.02], [1.51, -5.29, 27.55], [-0.45, -3.44, 28.4], [0.86, -1.95, 28.95], [-1.01, -7.85, 7.24], [-2.39, -6.54, 7.71], [3.41, -5.21, 7.98], [-0.82, -9.04, 8.8], [2.38, -2.46, 9.38], [5.01, -5.06, 10.39], [-3.62, -6.48, 10.88], [-1.26, -7.86, 11.5], [1.79, -4.02, 12.09], [-4.03, -5.42, 12.55], [2.3, -2.8, 13.64], [0.91, -1.38, 14.11], [5.09, -5.24, 14.71], [2.72, -3.86, 15.31], [-1.32, -7.68, 15.77], [3.21, -5.06, 16.87], [-1.81, -6.47, 17.33], [2.37, -2.62, 17.93], [3.63, -4.0, 18.53], [-2.22, -5.42, 19.0], [-1.32, -8.04, 20.09], [-2.71, -6.62, 20.56], [3.28, -5.24, 21.16], [-0.9, -9.09, 21.76], [2.3, -2.44, 22.22], [5.02, -5.06, 23.32], [-3.61, -6.46, 23.78], [-1.28, -7.85, 24.36], [1.77, -3.98, 24.97], [-4.01, -5.33, 25.44], [2.16, -2.69, 26.49], [-4.29, -6.28, 27.19], [4.36, -5.24, 28.46], [2.92, -3.92, 27.83], [-1.35, -7.72, 28.52], [2.61, -7.85, 7.24], [1.23, -6.54, 7.71], [-3.83, -5.21, 7.98], [-2.63, -3.8, 8.8], [0.57, -7.7, 9.38], [-2.23, -5.06, 10.39], [-0.0, -6.48, 10.88], [2.36, -7.86, 11.5], [-0.02, -9.26, 12.09], [-0.41, -5.42, 12.55], [0.49, -8.04, 13.64], [-0.9, -6.62, 14.11], [-2.15, -5.24, 14.71], [0.91, -9.09, 15.31], [2.3, -7.68, 15.77], [-4.03, -5.06, 16.87], [1.81, -6.47, 17.33], [0.56, -7.86, 17.93], [-3.62, -4.0, 18.53], [1.4, -5.42, 19.0], [2.3, -8.04, 20.09], [0.91, -6.62, 20.56], [-3.96, -5.24, 21.16], [-2.71, -3.86, 21.76], [0.49, -7.68, 22.22], [-2.22, -5.06, 23.32], [-0.0, -6.46, 23.79], [2.41, -7.86, 24.44], [-0.02, -9.24, 24.94], [-0.36, -5.38, 25.47], [0.38, -8.17, 26.52], [-0.76, -6.52, 27.12], [-1.48, -5.13, 28.41], [0.49, -9.15, 28.3], [2.08, -7.99, 28.54], [0.34, -1.32, 48.79], [-1.06, -7.89, 47.22], [2.0, -2.86, 47.34], [-3.83, -5.37, 47.5], [4.09, -5.05, 47.34], [1.72, -5.25, 47.22], [-1.07, -5.29, 47.49], [-0.93, -2.51, 47.51], [1.72, -7.86, 47.49], [1.71, -2.65, 45.48], [-2.37, -6.59, 45.47], [3.04, -3.96, 45.22], [4.38, -5.25, 45.48], [0.31, -9.18, 45.54], [0.33, -1.33, 45.71], [-1.06, -5.23, 45.56], [0.34, -3.95, 45.54], [0.33, -6.57, 45.53], [1.71, -7.91, 45.56], [3.03, -6.57, 45.48], [-2.4, -3.96, 45.41], [-0.99, -7.86, 43.59], [1.58, -2.57, 43.61], [-3.74, -5.25, 43.62], [4.51, -5.33, 43.61], [1.65, -5.28, 43.58], [-0.99, -5.27, 43.61], [-1.03, -2.65, 43.62], [1.64, -7.87, 43.61], [1.69, -2.64, 41.72], [-2.39, -6.57, 41.72], [3.04, -3.95, 41.72], [4.4, -5.26, 41.72], [0.33, -9.19, 41.72], [0.33, -1.33, 41.72], [-1.03, -5.26, 41.72], [0.33, -3.95, 41.72], [0.33, -6.57, 41.72], [1.69, -7.88, 41.72], [3.04, -6.57, 41.72], [-2.39, -3.95, 41.72], [-1.03, -7.88, 39.83], [1.69, -2.64, 39.83], [-3.75, -5.26, 39.83], [4.4, -5.26, 39.83], [1.69, -5.26, 39.83], [-1.03, -5.26, 39.83], [-1.03, -2.64, 39.83], [1.69, -7.88, 39.83], [1.69, -2.64, 37.93], [-2.39, -6.57, 37.93], [3.04, -3.95, 37.93], [4.4, -5.26, 37.93], [0.33, -9.19, 37.93], [0.33, -1.33, 37.93], [-1.03, -5.26, 37.93], [0.33, -3.95, 37.93], [0.33, -6.57, 37.93], [1.69, -7.88, 37.93], [3.04, -6.57, 37.93], [-2.39, -3.95, 37.93], [-1.03, -7.88, 36.04], [1.69, -2.64, 36.04], [-3.75, -5.26, 36.04], [4.4, -5.26, 36.04], [1.69, -5.26, 36.04], [-1.03, -5.26, 36.04], [-1.03, -2.64, 36.04], [1.69, -7.88, 36.04], [1.65, -2.64, 34.14], [-2.38, -6.6, 34.08], [3.03, -3.96, 34.03], [4.43, -5.26, 34.13], [0.31, -9.18, 34.21], [0.33, -1.32, 34.25], [-1.01, -5.27, 34.16], [0.33, -3.96, 34.22], [0.34, -6.57, 34.22], [1.67, -7.88, 34.17], [3.05, -6.57, 34.09], [-2.39, -3.96, 34.14], [-0.96, -7.86, 32.21], [1.36, -2.59, 32.18], [-3.68, -5.23, 32.28], [4.65, -5.3, 32.19], [1.62, -5.3, 32.22], [-0.89, -5.25, 32.28], [-1.09, -2.69, 32.29], [1.59, -7.9, 32.28], [1.79, -2.67, 30.38], [-2.47, -6.57, 30.65], [2.99, -3.95, 30.57], [4.22, -5.18, 30.35], [0.42, -9.5, 30.27], [-1.12, -5.37, 30.32], [0.25, -3.91, 30.22], [0.34, -6.63, 30.45], [1.85, -7.8, 30.37], [3.19, -6.6, 30.57], [-2.36, -3.96, 30.65]], "largest_force_eV_per_A": 0.059}, "notes_on_the_results": {"warnings": ["The slab of LaAlO₃ carries a field, by which its levels are put 0.27 eV higher at the interface than in its middle. The values are less sure for that.", "LaAlO₃'s bare levels, and so the dipole, are those of its partly filled plane, and may be far from a real surface's. So may the line-up, where the crystals hardly bond."]}, "run_times": ["structure search with the learned potential PET-MAD and D3 (205 atoms): 829 s on 16 vCPUs (Intel Xeon).", "r²SCAN+rVV10 potentials and edges of a bulk crystal in our DFT code, 2 runs (5 to 10 atoms): 4 to 10 s each on 16 vCPUs (AMD EPYC, Intel Xeon).", "HSE06 band edges of a bulk crystal in our DFT code, 2 runs (5 to 10 atoms): 5 to 29 s each on 16 vCPUs (AMD EPYC, Intel Xeon).", "r²SCAN+rVV10 relaxation of a slab in our DFT code, 7 runs (100 to 205 atoms): 47 to 941 s each on 16 vCPUs (AMD EPYC, Intel Xeon).", "r²SCAN+rVV10 single point of a slab in our DFT code, 7 runs (100 to 205 atoms): 68 to 1,509 s each on 16 vCPUs (AMD EPYC, Intel Xeon)."]}